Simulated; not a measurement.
{"material": "P2₁/c ZrO₂(11-1) on P2₁/c HfO₂(11-1)", "family": "junctions of semiconductors and insulators", "design": {"substrate": "HfO2", "film": "ZrO2", "fit": 1}, "method": "One abrupt interface between two stoichiometric slabs in vacuum, at 0 K, with the film strained to the substrate. Indices are on the axes of each space group's standard setting. Each crystal was relaxed beforehand in r²SCAN+rVV10 in VASP. The learned potential PET-MAD ranked its faces and endings, and with D3 chose the arrangement, and but for magnetic metals and some other magnets set the film's thinning and inner displacements and each slab's far face, which DFT holds as they are. r²SCAN+rVV10 in our DFT code (PAW, 480 eV, dipole correction) relaxed up to 6 Å on each side of the interface, and the same atoms of each slab alone, for up to three pairs of endings. The values are those of the pair with the highest work of separation less the cost of its two cuts, which is the potential's less what the bare slabs gain in DFT. Band edges are those of the unstrained bulk crystals in HSE06, plus any spin–orbit shift from r²SCAN in VASP, lined up by the atoms' potentials in each slab's middle, and followed to the interface along any field there.", "check_against_measurements": {"summary": "The valence offsets were compared with published measurements on 103 pairs, whatever face was measured, and the conduction offsets on 40, many of them derived from measured gaps. They were 0.91 and 0.93 eV off (root mean square). Half of the valence offsets were within 0.38 eV, but 19 missed by over 1 eV, and the worst by 3.9 eV. Sorted afterwards, those with a face that is said to be made neutral by a partly filled plane, or with a warning of a field, did no better than predicting no change, and those with a gap of over 6 eV were about 1.2 eV off. The work and the dipole are unchecked. About a fifth of the library was added after this comparison: most of its magnets, ordered alloys and semimetals, every crystal of over 24 atoms, and those with Pr, Nd or a noble gas.", "properties": {"valence offset": {"bar": "missed, with a mean error in a change of 0.92 eV, against a bar of 0.35 and 1.76 for predicting no change", "least_change_taken_as_resolved": "0.95 eV"}, "conduction offset": {"bar": "missed, with a mean error in a change of 0.70 eV, against a bar of 0.35 and 1.42 for predicting no change", "least_change_taken_as_resolved": "0.95 eV"}}}, "warnings": ["Nothing tests how far the two crystals would react in time, or whether this interface could be grown. Other faces, endings or oxygen contents can give very different values."], "substrate": {"formula": "HfO2", "space_group": "P2_1/c", "lattice_lengths_A": [5.093, 5.17, 5.267], "face": "(11-1)", "cells_in_the_ending": 1, "outer_planes_before_relaxing": "O, O₂ at 0.5 Å, Hf₂O at 1.0 Å, Hf₂O at 1.4 Å", "on_the_relaxed_bare_face": "each element's outermost atom lies at a depth of 0.0 Å for O and 0.9 Å for Hf", "hse06_gap_eV": 5.67, "r2scan_rvv10_gap_without_spin_orbit_coupling_eV": 4.57, "spin_orbit_coupling_included": true, "bare_ionisation_energy_eV": 7.94, "bare_electron_affinity_eV": 2.28}, "film": {"formula": "ZrO2", "space_group": "P2_1/c", "lattice_lengths_A": [5.141, 5.22, 5.318], "face": "(11-1)", "cells_in_the_ending": 1, "outer_planes_before_relaxing": "O, O₂ at 0.5 Å, Zr₂O at 1.0 Å, Zr₂O at 1.4 Å", "on_the_relaxed_bare_face": "each element's outermost atom lies at a depth of 0.0 Å for O and 0.9 Å for Zr", "note": "The lattice lengths are the unstrained crystal's, and the bare levels the strained film's.", "hse06_gap_eV": 5.2, "r2scan_rvv10_gap_without_spin_orbit_coupling_eV": 4.13, "spin_orbit_coupling_included": true, "bare_ionisation_energy_eV": 7.9, "bare_electron_affinity_eV": 2.69}, "fit": "1 cell of ZrO₂(11-1) on 1 of HfO₂(11-1), with [101] along [101], in 43.6 Å² and 144 atoms; the film is strained by −0.9% and −1.1% in the plane and +0.9% along its normal", "values": {"valence_offset_eV": -0.2, "conduction_offset_eV": -0.66, "work_of_separation_J_per_m2": 2.83, "shortest_distance_across_A": 2.05, "interface_dipole_eV": -0.25, "alignment": "staggered (type II), with the lower conduction edge in ZrO₂ and the higher valence edge in HfO₂"}, "standard_errors": {}, "definitions": {"valence_offset_eV": "The film's valence edge less the substrate's.", "conduction_offset_eV": "The film's conduction edge less the substrate's.", "work_of_separation_J_per_m2": "The energy to part the interface into two relaxed slabs, with the film still strained.", "shortest_distance_across_A": "The shortest distance between an atom of the substrate and one of the film.", "interface_dipole_eV": "How far joining raises the film's levels against the substrate's, from where a common vacuum level puts them."}, "search": ["the learned potential PET-MAD, with D3's dispersion, relaxed 32 placings, and has a work of separation of 2.81 J/m² for this one", "HfO₂ ends, before relaxing and in one cell of its face, in O, O₂ at 0.5 Å, Hf₂O at 1.0 Å, Hf₂O at 1.4 Å", "ZrO₂ ends, before relaxing and in one cell of its face, in O, O₂ at 0.5 Å, Zr₂O at 1.0 Å, Zr₂O at 1.4 Å"], "other_endings": [], "bonding": "shortest distance across 2.05 Å (O–Hf, the film's atom first); contacts within 1.17 times their covalent radii and 0.7 Å of both atoms' shortest: O–Hf 6.9 per nm² at 2.05–2.22 Å, Zr–O 6.9 per nm² at 2.06–2.26 Å", "structure": {"cell_A": [[6.701, 0.0, 0.0], [3.217, 6.506, 0.0], [0.0, 0.0, 50.4]], "symbols": "O O O Hf O Hf Hf O Hf O O O O O O Hf O Hf Hf O Hf O O O O O O Hf O Hf Hf O Hf O O O O O O Hf O Hf Hf O Hf O O O O O O Hf O Hf Hf O Hf O O O O O O Hf O Hf Hf O Hf O O O O O O Zr O Zr Zr O Zr O O O O O O Zr O Zr Zr O Zr O O O O O O Zr O Zr Zr O Zr O O O O O O Zr O Zr Zr O Zr O O O O O O Zr O Zr Zr O Zr O O O O O O Zr O Zr Zr O Zr O O O", "substrate_atoms": 72, "positions_from_the_learned_potential_A": [[4.36, 2.14, 6.53], [1.39, 1.3, 6.98], [6.09, 4.48, 7.07], [6.1, 2.25, 7.42], [5.95, 0.16, 7.48], [4.46, 5.87, 7.7], [7.86, 5.16, 7.98], [3.08, 4.29, 7.64], [2.99, 2.24, 7.96], [3.2, 0.11, 8.48], [7.71, 3.19, 8.69], [4.91, 2.4, 9.02], [4.22, 6.13, 9.66], [8.16, 5.44, 10.04], [2.74, 2.02, 10.26], [6.17, 6.36, 10.58], [5.99, 4.32, 10.74], [7.93, 3.39, 10.82], [4.69, 2.76, 11.01], [6.63, 1.84, 11.13], [9.64, 6.34, 11.29], [3.19, 4.17, 11.59], [4.45, 0.74, 11.8], [4.88, 6.46, 12.17], [7.72, 3.81, 12.84], [4.93, 3.02, 13.21], [9.41, 6.12, 13.42], [2.96, 3.93, 13.73], [2.76, 1.91, 13.87], [4.7, 1.02, 13.99], [1.47, 0.35, 14.16], [6.62, 5.97, 14.28], [6.43, 3.94, 14.42], [6.67, 1.76, 14.73], [4.45, 4.85, 14.94], [8.36, 4.06, 15.31], [4.5, 1.42, 15.98], [1.71, 0.63, 16.35], [6.19, 3.72, 16.55], [6.44, 1.54, 16.86], [9.46, 6.02, 17.0], [4.7, 5.13, 17.12], [8.17, 4.46, 17.3], [3.4, 3.57, 17.41], [3.21, 1.55, 17.56], [6.67, 5.87, 17.86], [1.23, 2.46, 18.07], [5.15, 1.66, 18.44], [4.5, 5.53, 19.11], [8.42, 4.73, 19.49], [2.98, 1.32, 19.69], [6.44, 5.64, 20.01], [6.25, 3.62, 20.16], [1.48, 2.73, 20.27], [4.95, 2.05, 20.44], [6.89, 1.17, 20.55], [3.21, 5.65, 20.71], [3.46, 3.47, 21.02], [4.72, 0.06, 21.22], [5.14, 5.78, 21.59], [7.99, 3.12, 22.27], [5.2, 2.33, 22.64], [2.97, 5.42, 22.84], [3.22, 3.24, 23.16], [3.03, 1.21, 23.31], [4.96, 0.33, 23.42], [4.95, 6.16, 23.59], [6.89, 5.27, 23.72], [6.69, 3.25, 23.85], [6.93, 1.06, 24.16], [4.71, 4.16, 24.36], [1.93, 3.35, 24.75], [2.34, 1.98, 43.87], [5.29, 2.84, 43.44], [3.81, 6.15, 43.35], [7.29, 1.89, 42.98], [7.45, 4.01, 42.97], [5.44, 4.78, 42.7], [8.75, 5.48, 42.41], [6.8, 6.36, 42.69], [3.7, 1.9, 42.42], [3.49, 4.04, 41.9], [5.69, 0.96, 41.7], [1.75, 1.79, 41.36], [5.7, 4.48, 40.72], [8.45, 5.2, 40.33], [3.95, 2.1, 40.12], [3.74, 4.28, 39.78], [3.92, 6.32, 39.65], [5.45, 0.74, 39.54], [2.01, 1.37, 39.36], [6.76, 2.28, 39.2], [6.97, 4.29, 39.07], [6.72, 6.47, 38.75], [2.24, 3.38, 38.56], [5.02, 4.16, 38.18], [5.68, 0.32, 37.5], [1.76, 1.1, 37.13], [7.2, 4.51, 36.93], [3.73, 0.19, 36.59], [3.94, 2.21, 36.45], [1.99, 3.1, 36.32], [5.23, 3.78, 36.17], [3.28, 4.66, 36.04], [0.27, 0.18, 35.9], [6.72, 2.37, 35.57], [5.46, 5.77, 35.36], [5.02, 0.05, 34.99], [2.2, 2.71, 34.31], [4.98, 3.49, 33.93], [0.49, 0.4, 33.73], [6.95, 2.58, 33.4], [7.15, 4.61, 33.25], [5.2, 5.49, 33.13], [8.45, 6.17, 32.97], [3.28, 0.55, 32.85], [3.49, 2.57, 32.7], [3.24, 4.76, 32.37], [5.46, 1.66, 32.17], [1.54, 2.45, 31.79], [5.41, 5.1, 31.11], [8.19, 5.89, 30.74], [3.71, 2.79, 30.54], [3.46, 4.98, 30.21], [0.45, 0.5, 30.08], [5.2, 1.38, 29.94], [1.75, 2.06, 29.78], [6.5, 2.94, 29.63], [6.7, 4.97, 29.51], [3.24, 0.65, 29.18], [8.68, 4.05, 28.98], [4.76, 4.87, 28.6], [5.42, 0.96, 27.93], [1.49, 1.77, 27.55], [6.93, 5.17, 27.35], [3.47, 0.86, 27.02], [3.68, 2.88, 26.91], [8.42, 3.76, 26.75], [4.97, 4.44, 26.6], [3.02, 5.32, 26.46], [6.71, 0.84, 26.33], [6.46, 3.03, 25.98], [5.19, 6.44, 25.79], [4.76, 0.73, 25.42]], "relaxed_positions_A": [[4.36, 2.14, 6.53], [1.39, 1.3, 6.98], [6.09, 4.48, 7.07], [6.1, 2.25, 7.42], [5.95, 0.16, 7.48], [4.46, 5.87, 7.7], [7.86, 5.16, 7.98], [3.08, 4.29, 7.64], [2.99, 2.24, 7.96], [3.2, 0.11, 8.48], [7.71, 3.19, 8.69], [4.91, 2.4, 9.02], [4.22, 6.13, 9.66], [8.16, 5.44, 10.04], [2.74, 2.02, 10.26], [6.17, 6.36, 10.58], [5.99, 4.32, 10.74], [7.93, 3.39, 10.82], [4.69, 2.76, 11.01], [6.63, 1.84, 11.13], [9.64, 6.34, 11.29], [3.19, 4.17, 11.59], [4.45, 0.74, 11.8], [4.88, 6.46, 12.17], [7.72, 3.81, 12.84], [4.93, 3.02, 13.21], [9.41, 6.12, 13.42], [2.96, 3.93, 13.73], [2.76, 1.91, 13.87], [4.7, 1.02, 13.99], [1.47, 0.35, 14.16], [6.62, 5.97, 14.28], [6.43, 3.94, 14.42], [6.67, 1.76, 14.73], [4.45, 4.85, 14.94], [8.36, 4.06, 15.31], [4.5, 1.42, 15.98], [1.71, 0.63, 16.35], [6.19, 3.72, 16.55], [6.44, 1.54, 16.86], [9.46, 6.02, 17.0], [4.7, 5.13, 17.12], [8.17, 4.46, 17.3], [3.4, 3.57, 17.41], [3.21, 1.55, 17.56], [6.67, 5.87, 17.86], [1.23, 2.46, 18.07], [5.15, 1.66, 18.44], [4.5, 5.53, 19.11], [8.42, 4.73, 19.49], [2.98, 1.32, 19.7], [6.44, 5.64, 20.01], [6.24, 3.61, 20.14], [1.48, 2.73, 20.27], [4.95, 2.06, 20.44], [6.89, 1.17, 20.57], [3.21, 5.65, 20.7], [3.46, 3.47, 21.01], [4.72, 0.05, 21.22], [5.15, 5.75, 21.59], [7.98, 3.15, 22.26], [5.2, 2.34, 22.63], [2.97, 5.43, 22.84], [3.23, 3.24, 23.15], [3.03, 1.22, 23.27], [4.97, 0.33, 23.41], [4.95, 6.17, 23.58], [6.9, 5.28, 23.73], [6.69, 3.26, 23.84], [6.94, 1.07, 24.14], [4.72, 4.16, 24.36], [1.94, 3.34, 24.74], [2.34, 1.99, 43.86], [5.29, 2.85, 43.43], [3.81, 6.16, 43.34], [7.29, 1.9, 42.97], [7.45, 4.01, 42.96], [5.44, 4.79, 42.69], [8.75, 5.49, 42.4], [6.8, 6.37, 42.68], [3.7, 1.91, 42.41], [3.5, 4.05, 41.88], [5.69, 0.96, 41.69], [1.75, 1.8, 41.34], [5.7, 4.48, 40.71], [8.45, 5.21, 40.32], [3.95, 2.11, 40.11], [3.74, 4.28, 39.77], [3.92, 6.32, 39.64], [5.45, 0.74, 39.52], [2.01, 1.38, 39.34], [6.76, 2.28, 39.19], [6.97, 4.3, 39.06], [6.72, 6.47, 38.74], [2.24, 3.39, 38.54], [5.02, 4.17, 38.17], [5.68, 0.32, 37.49], [1.76, 1.11, 37.12], [7.2, 4.51, 36.91], [3.73, 0.19, 36.58], [3.94, 2.22, 36.43], [1.99, 3.1, 36.31], [5.23, 3.78, 36.16], [3.28, 4.67, 36.03], [0.27, 0.19, 35.88], [6.73, 2.37, 35.55], [5.46, 5.78, 35.35], [5.02, 0.06, 34.98], [2.2, 2.72, 34.29], [4.98, 3.5, 33.92], [0.5, 0.4, 33.72], [6.95, 2.59, 33.39], [7.15, 4.61, 33.24], [5.2, 5.5, 33.11], [8.45, 6.18, 32.96], [3.28, 0.55, 32.84], [3.49, 2.58, 32.69], [3.24, 4.77, 32.36], [5.46, 1.67, 32.15], [1.54, 2.45, 31.78], [5.41, 5.11, 31.1], [8.19, 5.89, 30.73], [3.71, 2.8, 30.52], [3.46, 4.99, 30.2], [0.45, 0.51, 30.07], [5.2, 1.39, 29.93], [1.75, 2.06, 29.77], [6.49, 2.95, 29.62], [6.7, 4.98, 29.5], [3.24, 0.66, 29.17], [8.68, 4.06, 28.97], [4.75, 4.88, 28.59], [5.42, 0.96, 27.92], [1.5, 1.77, 27.54], [6.93, 5.18, 27.33], [3.47, 0.87, 27.01], [3.68, 2.9, 26.9], [8.43, 3.78, 26.74], [4.97, 4.45, 26.58], [3.02, 5.33, 26.42], [6.71, 0.85, 26.31], [6.46, 3.04, 25.98], [5.2, 6.45, 25.77], [4.76, 0.76, 25.41]], "largest_force_eV_per_A": 0.062}, "run_times": ["structure search with the learned potential PET-MAD and D3 (144 atoms): 351 s on 16 vCPUs (AMD EPYC).", "r²SCAN+rVV10 potentials and edges of a bulk crystal in our DFT code, 2 runs (12 atoms): 6 to 13 s each on 16 vCPUs (AMD EPYC).", "HSE06 band edges of a bulk crystal in our DFT code, 2 runs (12 atoms): 7 to 9 s each on 16 vCPUs (AMD EPYC).", "r²SCAN+rVV10 relaxation of a slab in our DFT code, 3 runs (72 to 144 atoms): 61 to 766 s each on 16 vCPUs (AMD EPYC, Intel Xeon).", "r²SCAN+rVV10 single point of a slab in our DFT code, 3 runs (72 to 144 atoms): 45 to 253 s each on 16 vCPUs (AMD EPYC, Intel Xeon)."]}